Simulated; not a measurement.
{"material": "amorphous Sr₅₀Si₃₈Ta₁₂ oxide", "family": "silicate, aluminate and oxynitride glasses", "design": {"Al": 0, "Mg": 0, "Sr": 50, "La": 0, "Y": 0, "Sc": 0, "Ta": 12, "Ti": 0, "nitrogen": 0}, "nominal_atomic_percent": {"Sr": 19.53, "Si": 14.84, "Ta": 4.69, "O": 60.94}, "method": "One small cell of this glass, which a learned potential quenched from the melt. r²SCAN in the DFT code relaxed the atoms without spin, in a cell whose volume the potential had set, and HSE06 was run on the result. A gap lies between a cell's highest filled and lowest empty levels at Γ, so tail and defect states count. The formation energy is from the elements' crystals and O₂ and N₂ molecules, with no correction. The quench is many orders of magnitude faster than any real melt's, and the glass has no hydrogen or pores, so a deposited film may be denser or lighter. This composition may crystallise or unmix when it is really melted.", "check_against_measurements": "None of these values has been checked against measurements.", "atoms_in_the_cell": {"O": 50, "Si": 12, "Sr": 16, "Ta": 4}, "shows_crystalline_order": false, "formation_energy_ev_per_atom": -3.141, "r2scan_gap_ev": 3.76, "hse06_gap_ev": 4.77, "relaxation": {"converged": true, "steps": 8, "energy_change_ev": -0.162, "largest_force_left_ev_per_angstrom": 0.056}, "structure_from_the_learned_potential": {"cubic_cell_side_angstrom": 10.791, "positions_angstrom": {"O": [[7.462, 6.407, 5.538], [1.555, 2.639, 8.231], [2.669, 0.181, 9.123], [3.848, 5.481, 7.736], [10.284, 7.696, 9.45], [0.503, 10.155, 7.806], [9.515, 1.696, 8.887], [8.477, 5.705, 8.658], [7.958, 0.383, 7.213], [7.361, 5.342, 3.12], [6.501, 7.66, 8.486], [1.682, 6.25, 8.902], [1.838, 1.88, 0.268], [9.527, 8.085, 4.856], [9.43, 0.789, 1.331], [7.753, 3.044, 7.382], [10.556, 3.851, 6.437], [4.535, 9.846, 4.458], [2.302, 6.694, 5.219], [4.546, 2.441, 8.33], [1.684, 7.99, 0.106], [4.92, 9.372, 1.381], [9.654, 1.691, 3.835], [3.516, 3.133, 4.844], [7.506, 9.563, 2.765], [4.104, 6.477, 10.222], [1.482, 10.048, 1.773], [0.234, 5.601, 0.145], [2.716, 8.79, 7.619], [6.983, 8.918, 5.809], [5.725, 7.415, 3.637], [2.295, 7.627, 2.676], [6.516, 2.363, 4.723], [7.971, 9.466, 9.52], [9.988, 3.443, 1.767], [5.156, 3.427, 2.741], [7.606, 2.42, 2.22], [3.382, 5.269, 3.152], [6.883, 1.47, 9.351], [0.804, 5.482, 3.319], [6.108, 3.922, 9.976], [7.761, 6.854, 0.339], [10.535, 8.14, 1.869], [5.343, 5.144, 4.88], [5.347, 10.045, 7.798], [8.766, 8.123, 7.308], [2.432, 0.462, 6.412], [4.624, 1.709, 10.705], [2.942, 4.157, 10.01], [5.638, 0.802, 2.698]], "Si": [[5.589, 2.463, 9.615], [0.729, 6.88, 10.123], [9.278, 2.111, 2.287], [2.117, 6.317, 3.659], [4.326, 4.179, 3.97], [6.506, 6.116, 4.2], [6.277, 2.214, 3.159], [1.293, 8.466, 1.675], [3.242, 5.585, 9.219], [8.248, 7.875, 5.771], [2.133, 10.309, 7.676], [8.07, 1.708, 8.195]], "Sr": [[4.312, 7.963, 6.06], [6.292, 5.026, 7.765], [9.803, 9.965, 3.259], [9.492, 5.992, 2.094], [2.072, 4.383, 6.359], [3.364, 0.671, 1.854], [7.179, 0.147, 0.66], [0.075, 1.429, 6.493], [5.778, 5.463, 0.953], [8.603, 3.652, 5.094], [0.084, 0.052, 10.252], [4.734, 1.139, 6.014], [4.137, 8.822, 9.764], [0.482, 7.848, 6.91], [1.484, 4.017, 1.449], [10.176, 4.024, 8.829]], "Ta": [[2.822, 2.189, 9.484], [7.093, 9.508, 7.759], [5.693, 9.338, 3.08], [8.264, 7.367, 9.432]]}}, "structure_relaxed_by_dft": {"cubic_cell_side_angstrom": 10.791, "positions_angstrom": {"O": [[7.418, 6.409, 5.569], [1.533, 2.613, 8.192], [2.625, 0.185, 9.089], [3.869, 5.498, 7.734], [10.305, 7.7, 9.464], [0.495, 10.14, 7.744], [9.529, 1.67, 8.845], [8.454, 5.695, 8.707], [7.911, 0.426, 7.191], [7.382, 5.35, 3.14], [6.514, 7.668, 8.535], [1.687, 6.254, 8.89], [1.824, 1.906, 0.251], [9.485, 8.026, 4.852], [9.459, 0.769, 1.358], [7.812, 3.097, 7.392], [10.587, 3.879, 6.413], [4.574, 9.843, 4.536], [2.339, 6.656, 5.188], [4.531, 2.443, 8.319], [1.712, 7.954, 0.098], [4.906, 9.418, 1.406], [9.674, 1.63, 3.888], [3.504, 3.136, 4.777], [7.467, 9.649, 2.829], [4.101, 6.473, 10.234], [1.549, 10.039, 1.708], [0.223, 5.591, 0.135], [2.724, 8.803, 7.591], [6.979, 8.922, 5.86], [5.75, 7.437, 3.646], [2.313, 7.644, 2.686], [6.522, 2.395, 4.743], [8.027, 9.514, 9.507], [9.967, 3.439, 1.905], [5.187, 3.42, 2.708], [7.609, 2.334, 2.259], [3.388, 5.254, 3.079], [6.889, 1.517, 9.35], [0.81, 5.494, 3.299], [6.048, 3.942, 9.953], [7.759, 6.906, 0.354], [10.568, 8.138, 1.853], [5.318, 5.147, 4.839], [5.365, 10.063, 7.898], [8.772, 8.088, 7.333], [2.425, 0.489, 6.395], [4.627, 1.701, 10.709], [2.924, 4.148, 9.961], [5.588, 0.788, 2.781]], "Si": [[5.561, 2.466, 9.614], [0.741, 6.863, 10.123], [9.288, 2.062, 2.345], [2.133, 6.31, 3.624], [4.331, 4.172, 3.911], [6.506, 6.111, 4.205], [6.277, 2.195, 3.193], [1.328, 8.459, 1.652], [3.247, 5.586, 9.214], [8.236, 7.864, 5.811], [2.116, 10.31, 7.635], [8.066, 1.732, 8.184]], "Sr": [[4.302, 7.912, 6.056], [6.298, 5.022, 7.753], [9.788, 9.916, 3.269], [9.494, 6.009, 2.088], [2.101, 4.367, 6.342], [3.367, 0.72, 1.835], [7.167, 0.177, 0.675], [0.059, 1.431, 6.44], [5.779, 5.468, 0.948], [8.659, 3.697, 5.065], [0.026, 10.761, 10.211], [4.761, 1.126, 6.03], [4.099, 8.832, 9.793], [0.467, 7.804, 6.926], [1.458, 4.021, 1.449], [10.158, 4.019, 8.774]], "Ta": [[2.78, 2.183, 9.452], [7.101, 9.538, 7.78], [5.673, 9.367, 3.11], [8.273, 7.358, 9.445]]}}, "run_times": ["a learned potential's quench at 7 K/ps in LAMMPS, 4 melts to a run, 4 runs (399 to 403 atoms): 3,235 to 4,388 s each on 4 vCPUs (AMD EPYC).", "a learned potential's quench of 6 small cells in LAMMPS (82 atoms): 163 s on 4 vCPUs (AMD EPYC).", "r²SCAN relaxation, 6 runs (82 atoms): 49 to 157 s each on 16 vCPUs (AMD EPYC, Intel Xeon).", "r²SCAN single point, 6 runs (82 atoms): 6 to 30 s each on 16 vCPUs (AMD EPYC, Intel Xeon).", "HSE06 single point, 6 runs (82 atoms): 15 to 59 s each on 16 vCPUs (AMD EPYC, Intel Xeon)."]}